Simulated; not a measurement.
{"subject": "The ideal tensile strength of the Σ5 (310)[001] symmetric tilt boundary of Cu (fcc)", "series": ["Tensile strength of grain boundaries in Cu (fcc): symmetric tilt about [001]", "Tensile strength of grain boundaries in Cu (fcc): the misorientation of the (310) twin, on other planes through [001]", "Tensile strength of the Σ5 (310)[001] symmetric tilt boundary in fcc crystals"], "method": "Plane-wave PAW DFT in VASP 6.6.1 (our patched build, which its runs name), at 0 K, without vibrations or spin–orbit coupling. A periodic bicrystal is stretched along its boundaries' normal, with its width held at the bulk's and no shear strain, and its atoms are relaxed at each step. The strength is the highest normal stress on that path. r²SCAN, PBEsol and RPBE each have a path of their own, on their own lattice and with their own random shaking. The cell is too small for a crack or a dislocation to start locally, so this is an ideal strength, far above a real one. The cell has 40 sites, is 3.6 Å across at its narrowest, and has two equivalent boundaries about 12 Å apart. Their starting form was proposed by a search on potentials, relaxed by DFT in our DFT code, and scaled to VASP's lattice. Strains count from that clean cell's height. The steps are of 3% strain, until the stress has fallen by a fifth, or for three steps after its highest. A bicrystal goes on past such a fall while it has slid more than it has opened, and for up to six steps after its highest while its stress is rising again. Two more, of 1.5% and 0.75%, then start from the highest point so far, and from any earlier peak that it fell a fifth from. Each step's start is shaken by 0.02 Å, and relaxed without symmetry, by an optimiser of ours, to 0.008 eV/Å, or until its stress is 30% under the highest. So a stress that is marked as not fully relaxed shows only where we stopped, and might have fallen to nothing. No test for saddles follows, and the highest point usually lies slightly past an instability. The perfect crystal is stretched along the same direction, but unshaken and in its smallest cell, so no slip or longer wave can lower its strength. The datasets are Cu, the cutoff is 450 eV, and the Gaussian smearing is 0.15 eV. The bicrystal's mesh is 8×5×1. Stresses are corrected for the basis's own (Pulay) stress, which was found from the bulk's energies, and is +0.9 GPa in r²SCAN. The k-points that are listed for the lattice's runs are counted before the crystal's symmetry reduced them. The paths have no spin.", "known_errors": "In our tests, other shaking and a finer k-mesh changed 15 strengths of six boundaries by a median 2%, but one by over 10% (Cu with Bi), and moved Cu's stresses before the peak by up to 9% of its strength, and Al's by about 5%. Merely rerunning an Ir boundary that rearranges changed its strength by up to 12%. Doubling the cell's narrow side lowered the strength of Mo's Σ5 (310) by 11%, and made the Σ3 (111) of Mo and W give way sooner too, but didn't change that of NiAl's Σ5 (310). A second code, our DFT code, with the unstretched cell's height and shear relaxed, gave seven r²SCAN strengths from 5% lower to 0.5% higher. ", "lab_check": "Ideal strengths of grain boundaries have no lab check, as real ones fail from flaws at far lower stresses.", "the_perfect_crystal": {"strain_percent_and_stress_GPa": {"r²SCAN": [[0.0, -0.2], [3.0, 5.9], [6.0, 10.7], [9.0, 14.4], [12.0, 17.2], [15.0, 19.3], [18.0, 20.9], [21.0, 22.2], [24.0, 23.1], [27.0, 23.7], [30.0, 23.9], [33.0, 24.0], [33.75, 23.9], [34.5, 23.9], [36.0, 23.9], [39.0, 23.7], [42.0, 23.4]], "PBEsol": [[0.0, -0.2], [3.0, 6.1], [6.0, 11.1], [9.0, 14.9], [12.0, 17.7], [15.0, 19.9], [18.0, 21.7], [21.0, 23.0], [24.0, 24.0], [27.0, 24.6], [30.0, 24.8], [33.0, 24.9], [33.75, 24.9], [34.5, 24.9], [36.0, 24.9], [39.0, 24.8], [42.0, 24.5]], "RPBE": [[0.0, -0.2], [3.0, 4.5], [6.0, 8.2], [9.0, 11.0], [12.0, 13.1], [15.0, 14.7], [18.0, 16.0], [21.0, 16.9], [24.0, 17.6], [27.0, 18.0], [30.0, 18.2], [33.0, 18.2], [33.75, 18.2], [34.5, 18.2], [36.0, 18.1], [39.0, 18.0], [42.0, 17.7]]}, "strength_GPa": {"r²SCAN": 24.0, "PBEsol": 24.9, "RPBE": 18.2}, "r²SCAN_at_the_highest_stress": {"mean_sideways_stress_GPa": 17.0, "shear_stress_on_the_plane_GPa": 1.9}}, "the_boundary": {"strain_percent_and_stress_GPa": {"r²SCAN": [[0.0, 1.0], [3.0, 5.9], [6.0, 10.0], [9.0, 12.5], [12.0, 15.1], [15.0, 17.3], [15.75, 17.5], [16.5, 10.7, "not fully relaxed"], [18.0, 11.9, "not fully relaxed"], [21.0, 11.5, "not fully relaxed"], [24.0, 10.8, "not fully relaxed"]], "PBEsol": [[0.0, 0.9], [3.0, 6.2], [6.0, 10.4], [9.0, 13.7], [12.0, 16.0], [15.0, 18.0], [16.5, 18.6], [17.25, 11.4, "not fully relaxed"], [18.0, 12.5, "not fully relaxed"]], "RPBE": [[0.0, 0.6], [3.0, 4.5], [6.0, 7.5], [9.0, 9.6], [12.0, 11.4], [15.0, 12.7], [15.75, 12.6], [16.5, 8.4, "not fully relaxed"], [18.0, 8.3, "not fully relaxed"]]}, "strength_GPa": {"r²SCAN": 17.5, "PBEsol": 18.6, "RPBE": 12.7}, "r²SCAN_at_the_highest_stress": {"mean_sideways_stress_GPa": 12.2, "shear_stress_on_the_plane_GPa": 0.0}, "r²SCAN_structures": {"most_stretched_bond": {"atoms": "Cu–Cu", "length_A": {"at_0_percent": 2.89, "at_the_highest_stress": 4.15}, "its_nearer_atom_from_a_boundary_A": 0.0}, "roomiest_hole": {"at_0_percent": {"radius_to_the_nearest_nucleus_A": 2.0, "that_atom's_first_distance_from_a_boundary_A": 2}, "at_the_highest_stress": {"radius_to_the_nearest_nucleus_A": 2.2, "that_atom's_first_distance_from_a_boundary_A": 1}, "at_24_percent_not_fully_relaxed": {"radius_to_the_nearest_nucleus_A": 3.0, "that_atom's_first_distance_from_a_boundary_A": 2}}, "largest_sideways_slip_between_neighbours_A": {"at_the_highest_stress": 0.2, "at_24_percent_not_fully_relaxed": 2.2}}}, "result": {"strength_GPa": {"r²SCAN": 17.5, "PBEsol": 18.6, "RPBE": 12.7}, "change_from_the_perfect_crystal_percent": {"r²SCAN": -27.0, "PBEsol": -25.6, "RPBE": -29.9}, "agreement": "The methods span 31% of the highest strength. In r²SCAN, PBEsol and RPBE it's weaker than the perfect crystal."}, "structure": {"about": "The bicrystal at its highest stress, relaxed in r²SCAN, in Cartesian Å. Its boundaries began near 0.5 and 0.0 of its height.", "cell": [[3.583, 0.0, 0.0], [0.0, 5.665, 0.0], [0.0, 0.0, 26.986]], "atoms": ["Cu 2.71 4.64 -0.68", "Cu 0.91 0.77 0.08", "Cu 0.89 3.14 1.32", "Cu 2.68 1.40 2.00", "Cu 0.88 5.39 2.66", "Cu 2.67 3.70 3.28", "Cu 0.88 2.01 3.87", "Cu 2.67 0.32 4.54", "Cu 0.88 4.29 5.17", "Cu 2.67 2.61 5.81", "Cu 0.88 0.92 6.44", "Cu 2.67 4.90 7.09", "Cu 0.88 3.21 7.72", "Cu 2.67 1.52 8.36", "Cu 0.87 5.50 9.00", "Cu 2.67 3.82 9.63", "Cu 0.87 2.13 10.27", "Cu 2.67 0.43 10.94", "Cu 0.87 4.41 11.54", "Cu 2.67 2.72 12.14", "Cu 0.87 1.01 12.78", "Cu 2.68 4.89 13.57", "Cu 2.70 2.55 14.84", "Cu 0.91 4.28 15.52", "Cu 2.70 0.29 16.19", "Cu 0.91 1.98 16.81", "Cu 2.70 3.66 17.39", "Cu 0.91 5.35 18.06", "Cu 2.71 1.38 18.70", "Cu 0.92 3.07 19.33", "Cu 2.71 4.75 19.96", "Cu 0.92 0.77 20.61", "Cu 2.71 2.46 21.24", "Cu 0.92 4.15 21.89", "Cu 2.71 0.16 22.52", "Cu 0.92 1.84 23.15", "Cu 2.71 3.54 23.79", "Cu 0.92 5.23 24.47", "Cu 2.71 1.25 25.06", "Cu 0.92 2.94 25.65"]}, "run_times": ["r²SCAN stresses of the perfect crystal, for its lattice, in VASP (1 atoms): 138 s on 16 vCPUs (AMD EPYC).", "PBEsol stresses of the perfect crystal, for its lattice, in VASP (1 atoms): 50 s on 16 vCPUs (AMD EPYC).", "RPBE stresses of the perfect crystal, for its lattice, in VASP (1 atoms): 86 s on 16 vCPUs (AMD EPYC).", "r²SCAN relaxation in VASP, 11 runs (40 atoms): 963 to 6,742 s each on 32 vCPUs (AMD EPYC, Intel Xeon).", "PBEsol relaxation in VASP, 9 runs (40 atoms): 345 to 6,182 s each on 32 vCPUs (AMD EPYC, Intel Xeon).", "RPBE relaxation in VASP, 9 runs (40 atoms): 759 to 2,500 s each on 32 vCPUs (AMD EPYC, Intel Xeon).", "r²SCAN relaxation in VASP, 17 runs (1 atoms): 110 to 202 s each on 16 vCPUs (AMD EPYC, Intel Xeon).", "PBEsol relaxation in VASP, 17 runs (1 atoms): 33 to 94 s each on 16 vCPUs (AMD EPYC, Intel Xeon).", "RPBE relaxation in VASP, 17 runs (1 atoms): 44 to 209 s each on 16 vCPUs (AMD EPYC, Intel Xeon)."]}